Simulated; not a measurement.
{"series": "Adsorption of H2S on β-Si₃N₄(0001)", "what_changes": "how the surface is ended", "about": "These values are gathered from the members' own records, and the series may have further members that aren't given here. A pair of members is compared in the methods that have both. The methods disagree on it if two put it in opposite orders, each by more than any stated margin, and it's otherwise too close to tell if one is within that margin. Signs are counted likewise. A percentage is null where the mean size is within the margin. Agreement between methods doesn't show that they're right.", "quantities": [{"quantity": "adsorption energy, in eV", "methods_and_checks": ["Plane-wave PAW DFT, with one adsorbate in a periodic slab's cell. A learned potential proposed the poses, r²SCAN+rVV10 relaxed the best, and the other functionals took its lowest structure, which they relaxed again on metals and left as it was elsewhere, so another form may be lower in them. Each value is for the lowest structure found in which the adsorbate stays whole, counted from the clean slab and the free adsorbate, and is negative for binding. A member that reacted in every start, or in effect in its lowest structure, is missing. Reactions weren't searched for and no barrier was calculated, so a member with no remark on a lower product may be only metastable too. Members can also differ in their cell, as each one's coverage shows, and unlike surfaces in their slab's thickness and in how fully they're ended."], "members": [{"member": "bare β-Si₃N₄(0001)", "note": "0.7 per nm²; S bonded to the surface's Si at 2.31 Å; counted from a metastable form of the clean slab; the search also met a lower product of a reaction, at -3.35 eV in r²SCAN+rVV10; its class is unchecked against measurements", "r²SCAN+rVV10": -1.53, "rev-vdW-DF2": -1.42, "RPBE-D3": -1.34, "HSE06-D3": -1.61, "ωB97M-V": -1.47}, {"member": "β-Si₃N₄(0001) with 6.0 Cl and 6.0 NH per nm²", "note": "0.7 per nm²; no bond to the surface; its class is unchecked against measurements", "r²SCAN+rVV10": -0.16, "rev-vdW-DF2": -0.15, "RPBE-D3": -0.17, "HSE06-D3": -0.2, "ωB97M-V": -0.17}, {"member": "β-Si₃N₄(0001) with 6.0 F and 6.0 NH per nm²", "note": "0.7 per nm²; no bond to the surface; its class is unchecked against measurements", "r²SCAN+rVV10": -0.3, "rev-vdW-DF2": -0.27, "RPBE-D3": -0.28, "HSE06-D3": -0.33, "ωB97M-V": -0.31}, {"member": "β-Si₃N₄(0001) with 6.0 Si–H and 6.0 NH per nm²", "note": "0.7 per nm²; no bond to the surface; its class is unchecked against measurements", "r²SCAN+rVV10": -0.27, "rev-vdW-DF2": -0.25, "RPBE-D3": -0.29, "HSE06-D3": -0.33, "ωB97M-V": -0.29}, {"member": "β-Si₃N₄(0001) with 6.0 NH₂ and 6.0 NH per nm²", "note": "0.7 per nm²; hydrogen-bonded; its class is unchecked against measurements", "r²SCAN+rVV10": -0.32, "rev-vdW-DF2": -0.28, "RPBE-D3": -0.33, "HSE06-D3": -0.36, "ωB97M-V": -0.28}, {"member": "β-Si₃N₄(0001) with 6.0 OH and 6.0 NH per nm²", "note": "0.7 per nm²; hydrogen-bonded; counted from a metastable form of the clean slab; its class is unchecked against measurements", "r²SCAN+rVV10": -0.33, "rev-vdW-DF2": -0.3, "RPBE-D3": -0.32, "HSE06-D3": -0.37, "ωB97M-V": -0.32}], "agreement": {"margin": 0.05, "all methods": {"on_each_member's_sign": {"agree": 6, "disagree": 0}, "on_each_pair's_order": {"agree": 9, "disagree": 0, "too_close_to_tell": 6}}, "rev-vdW-DF2 against r²SCAN+rVV10": {"on_each_member's_sign": {"agree": 6, "disagree": 0}, "on_each_pair's_order": {"agree": 9, "disagree": 0, "too_close_to_tell": 6}, "mean_difference": 0.04, "mean_absolute_difference_as_percent_of_the_mean_size": 8.2, "mean_absolute_difference_in_changes_between_members_as_percent_of_their_mean_size": 7.9}, "RPBE-D3 against r²SCAN+rVV10": {"on_each_member's_sign": {"agree": 6, "disagree": 0}, "on_each_pair's_order": {"agree": 9, "disagree": 0, "too_close_to_tell": 6}, "mean_difference": 0.03, "mean_absolute_difference_as_percent_of_the_mean_size": 8.9, "mean_absolute_difference_in_changes_between_members_as_percent_of_their_mean_size": 16.5}, "HSE06-D3 against r²SCAN+rVV10": {"on_each_member's_sign": {"agree": 6, "disagree": 0}, "on_each_pair's_order": {"agree": 9, "disagree": 0, "too_close_to_tell": 6}, "mean_difference": -0.0483, "mean_absolute_difference_as_percent_of_the_mean_size": 10.0, "mean_absolute_difference_in_changes_between_members_as_percent_of_their_mean_size": 4.4}, "ωB97M-V against r²SCAN+rVV10": {"on_each_member's_sign": {"agree": 6, "disagree": 0}, "on_each_pair's_order": {"agree": 9, "disagree": 0, "too_close_to_tell": 6}, "mean_difference": 0.0117, "mean_absolute_difference_as_percent_of_the_mean_size": 5.2, "mean_absolute_difference_in_changes_between_members_as_percent_of_their_mean_size": 8.1}}}]}